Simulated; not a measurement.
{"material": "P4/mmm MnPt(101) on Pnnm OsAs₂(010)", "family": "metals on semiconductors and insulators", "design": {"substrate": "OsAs2", "film": "MnPt", "fit": 1}, "method": "One abrupt interface between two stoichiometric slabs in vacuum, at 0 K, with the film strained to the substrate. Indices are on the axes of each space group's standard setting. Each crystal was relaxed beforehand in r²SCAN+rVV10 in VASP. The learned potential PET-MAD ranked its faces and endings, and with D3 chose the arrangement, and but for magnetic metals and some other magnets set the film's thinning and inner displacements and each slab's far face, which DFT holds as they are. r²SCAN+rVV10 in our DFT code (PAW, 480 eV, dipole correction) relaxed up to 6 Å on each side of the interface, and the same atoms of each slab alone, for up to three pairs of endings. The values are those of the pair with the highest work of separation less the cost of its two cuts, which is the potential's less what the bare slabs gain in DFT. Band edges are those of the unstrained bulk crystals in HSE06, plus any spin–orbit shift from r²SCAN in VASP, lined up by the atoms' potentials in each slab's middle, and followed to the interface along any field there.", "check_against_measurements": {"summary": "The barriers were compared with published measurements on 249 pairs, whatever face was measured and with a pair's two barriers related by its measured gap, and were 0.45 eV off for electrons and 0.53 for holes (root mean square), with the largest misses on wide gaps. Their differences between two substrates under one metal beat predicting none, though for electrons only narrowly without the gaps of over 5 eV, but those between two metals on one substrate didn't: they were 0.44 eV off against 0.38, though 70% of those measured at 0.2 eV or more had the right sign. The works were compared with those of 62 pairs, mostly from liquid drops on ceramics or glass and then raised by 28% (the median by which the solid metals' calculated surface energies exceed their liquids' measured surface tensions), and were 0.76 J/m² too high on average, most of all on nitrides, SiC and diamond, and their differences were worse than predicting none (1.04 against 0.54 J/m²). The dipole is unchecked. Where two metals' barriers were calculated to differ by 0.65 eV or more, the measured difference was typically a third of that, so a ranking of metals is the calculation's, and may not hold in real contacts. The 25 electron barriers that were calculated at 0.6 eV or less, with 1.5 eV or more for holes, were 0.5 eV too low on average. About a fifth of the library was added after this comparison: most of its magnets, ordered alloys and semimetals, every crystal of over 24 atoms, and those with Pr, Nd or a noble gas. Eleven electron barriers with those metals, seven of them Cr's, were then 0.77 eV off, or 0.43 without Cr on BN, which was 2.2 eV too low. Three more were stopped unfinished.", "properties": {"electron barrier": {"bar": "missed, with an error in a change of substrate of 0.63 eV, against a bar of 0.40 and 1.31 for predicting no change", "least_change_taken_as_resolved": "0.65 eV"}, "hole barrier": {"bar": "missed, with an error in a change of substrate of 0.80 eV, against a bar of 0.40 and 1.71 for predicting no change", "least_change_taken_as_resolved": "0.8 eV"}}, "failed": {"a barrier's change between two metals on one substrate": "an error of 0.44 eV, against a bar of 0.40 and 0.38 for predicting no change", "work of separation": "an error in a change of 1.04 J/m², against a bar of 0.45 and 0.54 for predicting no change"}}, "known_limit": "Against measurements of liquid metals on crystals with a gap, this method's works of separation did worse than predicting no change. They are those of ideal, clean faces, and can be many times the measured ones, above all on diamond, SiC and nitrides.", "warnings": ["r²SCAN often makes a magnetic metal's moments too large, as it may MnPt's.", "Nothing tests how far the two crystals would react in time, or whether this interface could be grown. Other faces, endings or oxygen contents can give very different values."], "caution": "Some of these results are doubtful; see the notes after them.", "substrate": {"formula": "OsAs2", "space_group": "Pnnm", "lattice_lengths_A": [5.411, 6.197, 3.027], "face": "(010)", "cells_in_the_ending": 1, "outer_planes_before_relaxing": "As, Os at 0.8 Å, As at 1.7 Å", "on_the_relaxed_bare_face": "each element's outermost atom lies at a depth of 0.0 Å for As and 1.0 Å for Os", "hse06_gap_eV": 1.25, "r2scan_rvv10_gap_without_spin_orbit_coupling_eV": 0.81, "spin_orbit_coupling_included": true, "bare_ionisation_energy_eV": 5.85, "bare_electron_affinity_eV": 4.59}, "film": {"formula": "MnPt", "space_group": "P4/mmm", "lattice_lengths_A": [2.826, 2.826, 3.649], "face": "(101)", "cells_in_the_ending": 1, "outer_planes_before_relaxing": "Mn₂Pt₂, Mn₂Pt₂ at 2.2 Å", "on_the_relaxed_bare_face": "each element's outermost atom lies at a depth of 0.0 Å for Mn and 0.1 Å for Pt", "note": "The lattice lengths are the unstrained crystal's, and the bare levels the strained film's.", "bare_work_function_eV": 5.12}, "fit": "2 cells of MnPt(101) on 3 of OsAs₂(010), with [010] along [100], in 49.1 Å² and 120 atoms; the film is strained by −1.6% and −4.2% in the plane and +3.2% along its normal", "values": {"electron_barrier_eV": 0.18, "hole_barrier_eV": 1.07, "work_of_separation_J_per_m2": 2.24, "shortest_distance_across_A": 2.34, "interface_dipole_eV": 0.34}, "standard_errors": {"electron_barrier_eV": 0.2, "hole_barrier_eV": 0.2, "interface_dipole_eV": 0.2}, "definitions": {"electron_barrier_eV": "The substrate's conduction edge less the Fermi level.", "hole_barrier_eV": "The Fermi level less the substrate's valence edge.", "work_of_separation_J_per_m2": "The energy to part the interface into two relaxed slabs, with the film still strained.", "shortest_distance_across_A": "The shortest distance between an atom of the substrate and one of the film.", "interface_dipole_eV": "How far joining raises the film's levels against the substrate's, from where a common vacuum level puts them.", "standard_errors": "Rough allowances for tied endings, a field in a slab, charge in r²SCAN's bands or a semimetal's gap on the k-mesh. They aren't statistical, and leave out the method's own error."}, "search": ["the learned potential PET-MAD, with D3's dispersion, relaxed 32 placings, and has a work of separation of 3.01 J/m² for this one", "OsAs₂ ends, before relaxing and in one cell of its face, in As, Os at 0.8 Å, As at 1.7 Å", "MnPt ends, before relaxing and in one cell of its face, in Mn₂Pt₂, Mn₂Pt₂ at 2.2 Å", "MnPt's (101) is (111) on the fcc-like axes that are often used for it", "the potential has no spin, and was given V in place of Mn", "in the search, magnetic MnPt kept its bulk's structure throughout"], "other_endings": [], "bonding": "shortest distance across 2.34 Å (Pt–As, the film's atom first); contacts within 1.17 times their covalent radii and 0.7 Å of both atoms' shortest: Pt–As 6.1 per nm² at 2.34–2.63 Å, Mn–As 8.1 per nm² at 2.52–2.76 Å, Pt–Os 6.1 per nm² at 2.88–3.14 Å, Mn–Os 4.1 per nm² at 3.02–3.04 Å", "magnetism": ["bulk MnPt is antiferromagnetic, with 4.0 µB on Mn, which came lowest from 6 collinear starts in VASP's r²SCAN before it was relaxed, by 72 meV for each magnetic atom; longer and non-collinear orders weren't tried, and the real crystal's may differ", "in our DFT code's spheres, which differ from VASP's, its magnetic atoms nearest the interface have 3.8 to 4.0 µB on Mn, against 4.1 µB on Mn at the bare face; inside the slab they have 3.9 µB on Mn", "MnPt's cells are counted as magnetic ones, and its slab's moments needn't cancel", "with spins started as in the bulk, the joined cell has 0.0 µB, and its parts 0.0"], "moments_of_the_structures_atoms_bohr_magnetons": [-0.0, -0.0, -0.0, -0.0, 0.0, -0.0, -0.0, 0.0, -0.0, -0.0, -0.0, -0.0, -0.0, -0.0, 0.0, 0.0, 0.0, -0.0, 0.0, 0.0, 0.0, -0.0, 0.04, 0.0, -0.0, 0.0, -0.0, -0.0, -0.0, -0.0, 0.0, -0.0, 0.0, -0.0, -0.0, -0.0, 0.0, -0.0, -0.0, -0.0, -0.0, 0.0, -0.0, 0.0, 0.0, 0.01, -0.05, 0.01, -0.0, -0.0, -0.0, -0.0, -0.0, -0.0, -0.0, 0.0, -0.0, -0.0, -0.0, -0.0, -0.0, -0.0, -0.0, -0.0, -0.0, -0.0, -0.0, -0.0, -0.0, -0.0, 0.0, -0.01, 4.08, 0.0, -4.08, 0.0, 3.97, 0.0, -3.97, 0.0, 3.92, -0.0, -3.92, -0.0, 3.9, 0.0, -3.9, 0.0, 3.88, -0.01, -3.85, -0.01, 3.8, -0.01, -3.78, 0.01, 4.08, -0.0, -4.08, -0.0, 3.97, -0.0, -3.97, -0.0, 3.92, 0.0, -3.92, -0.0, 3.9, -0.0, -3.9, 0.0, 3.83, 0.01, -3.88, 0.0, 4.02, -0.01, -4.01, -0.01], "structure": {"cell_A": [[0.0, 5.411, 0.0], [-9.082, 0.0, 0.0], [0.0, 0.0, 50.4]], "symbols": "As Os As As Os As As Os As As Os As As Os As As Os As As Os As As Os As As Os As As Os As As Os As As Os As As Os As As Os As As Os As As Os As As Os As As Os As As Os As As Os As As Os As As Os As As Os As As Os As Mn Pt Mn Pt Mn Pt Mn Pt Mn Pt Mn Pt Mn Pt Mn Pt Mn Pt Mn Pt Mn Pt Mn Pt Mn Pt Mn Pt Mn Pt Mn Pt Mn Pt Mn Pt Mn Pt Mn Pt Mn Pt Mn Pt Mn Pt Mn Pt", "substrate_atoms": 72, "positions_from_the_learned_potential_A": [[-6.06, 4.47, 6.8], [-4.54, 2.79, 7.81], [-6.05, 0.96, 8.49], [-4.54, 3.62, 9.98], [-6.05, 0.01, 10.79], [-4.54, 1.75, 11.63], [-6.05, 4.49, 13.05], [-4.54, 2.71, 13.88], [-6.05, 0.92, 14.71], [-4.54, 3.63, 16.15], [-6.05, 0.0, 16.98], [-4.54, 1.78, 17.81], [-6.05, 4.49, 19.25], [-4.54, 2.71, 20.08], [-6.05, 0.92, 20.9], [-4.54, 3.63, 22.34], [-6.05, 0.0, 23.17], [-4.54, 1.78, 24.0], [-6.06, 4.47, 25.43], [-4.54, 2.71, 26.27], [-6.07, 0.91, 27.11], [-4.54, 3.77, 28.45], [-6.08, 5.4, 29.45], [-4.54, 1.81, 29.81], [-3.03, 4.47, 6.8], [-1.52, 2.79, 7.81], [-3.03, 0.96, 8.49], [-1.51, 3.62, 9.98], [-3.03, 0.01, 10.79], [-1.51, 1.75, 11.63], [-3.03, 4.49, 13.05], [-1.51, 2.71, 13.88], [-3.03, 0.92, 14.71], [-1.51, 3.63, 16.15], [-3.03, 0.0, 16.98], [-1.51, 1.78, 17.81], [-3.03, 4.49, 19.25], [-1.51, 2.71, 20.08], [-3.03, 0.92, 20.9], [-1.51, 3.63, 22.34], [-3.03, 0.0, 23.17], [-1.51, 1.78, 24.0], [-3.03, 4.47, 25.43], [-1.52, 2.72, 26.27], [-3.01, 0.91, 27.1], [-1.5, 3.76, 28.46], [-3.0, 5.4, 29.45], [-1.5, 1.91, 30.04], [-0.0, 4.47, 6.8], [-7.57, 2.79, 7.81], [-9.08, 0.96, 8.49], [-7.57, 3.62, 9.98], [-9.08, 0.01, 10.79], [-7.57, 1.75, 11.63], [0.0, 4.49, 13.05], [-7.57, 2.71, 13.88], [0.0, 0.92, 14.71], [-7.57, 3.63, 16.15], [0.0, 0.0, 16.98], [-7.57, 1.78, 17.81], [0.0, 4.49, 19.25], [-7.57, 2.71, 20.08], [0.0, 0.92, 20.9], [-7.57, 3.63, 22.34], [0.0, 0.0, 23.17], [-7.57, 1.78, 24.0], [-0.0, 4.48, 25.42], [-7.57, 2.72, 26.28], [-9.08, 0.92, 27.09], [-7.59, 3.76, 28.46], [-0.01, 0.03, 29.34], [-7.58, 1.9, 30.03], [-2.88, 0.78, 43.6], [-0.61, 4.84, 43.6], [-7.42, 0.78, 43.6], [-0.61, 2.13, 43.6], [-0.04, 0.78, 41.3], [-2.31, 2.13, 41.3], [-4.58, 0.78, 41.3], [-2.31, 4.84, 41.3], [-6.28, 0.78, 38.99], [-4.01, 4.84, 38.99], [-1.74, 0.78, 38.99], [-4.01, 2.13, 38.99], [-3.44, 0.78, 36.69], [-1.17, 4.84, 36.69], [-7.98, 0.78, 36.69], [-1.17, 2.13, 36.69], [-0.6, 0.78, 34.38], [-2.88, 2.13, 34.38], [-5.15, 0.78, 34.38], [-2.88, 4.84, 34.38], [-6.85, 0.78, 32.08], [-4.58, 4.84, 32.08], [-2.31, 0.78, 32.08], [-0.04, 4.84, 32.08], [-7.42, 3.49, 43.6], [-5.15, 2.13, 43.6], [-2.88, 3.49, 43.6], [-5.15, 4.84, 43.6], [-4.58, 3.49, 41.3], [-6.85, 4.84, 41.3], [-0.04, 3.49, 41.3], [-6.85, 2.13, 41.3], [-1.74, 3.49, 38.99], [-8.55, 2.13, 38.99], [-6.28, 3.49, 38.99], [-8.55, 4.84, 38.99], [-7.98, 3.49, 36.69], [-5.71, 2.13, 36.69], [-3.44, 3.49, 36.69], [-5.71, 4.84, 36.69], [-5.15, 3.49, 34.38], [-7.42, 4.84, 34.38], [-0.6, 3.49, 34.38], [-7.42, 2.13, 34.38], [-2.31, 3.49, 32.08], [-0.04, 2.13, 32.08], [-6.85, 3.49, 32.08], [-4.58, 2.13, 32.08]], "relaxed_positions_A": [[-6.06, 4.47, 6.8], [-4.54, 2.79, 7.81], [-6.05, 0.96, 8.49], [-4.54, 3.62, 9.98], [-6.05, 0.01, 10.79], [-4.54, 1.75, 11.63], [-6.05, 4.49, 13.05], [-4.54, 2.71, 13.88], [-6.05, 0.92, 14.71], [-4.54, 3.63, 16.15], [-6.05, 0.0, 16.98], [-4.54, 1.78, 17.81], [-6.05, 4.49, 19.25], [-4.54, 2.71, 20.08], [-6.05, 0.92, 20.9], [-4.54, 3.63, 22.34], [-6.05, 0.0, 23.17], [-4.54, 1.78, 24.0], [-6.05, 4.48, 25.44], [-4.54, 2.7, 26.27], [-6.06, 0.91, 27.11], [-4.54, 3.69, 28.49], [-6.03, 5.42, 29.37], [-4.55, 1.81, 30.01], [-3.03, 4.47, 6.8], [-1.52, 2.79, 7.81], [-3.03, 0.96, 8.49], [-1.51, 3.62, 9.98], [-3.03, 0.01, 10.79], [-1.51, 1.75, 11.63], [-3.03, 4.49, 13.05], [-1.51, 2.71, 13.88], [-3.03, 0.92, 14.71], [-1.51, 3.63, 16.15], [-3.03, 0.0, 16.98], [-1.51, 1.78, 17.81], [-3.03, 4.49, 19.25], [-1.51, 2.71, 20.08], [-3.03, 0.92, 20.9], [-1.51, 3.63, 22.34], [-3.03, 0.0, 23.17], [-1.51, 1.78, 24.0], [-3.03, 4.48, 25.44], [-1.51, 2.7, 26.27], [-3.02, 0.92, 27.12], [-1.51, 3.71, 28.5], [-3.04, 5.43, 29.38], [-1.47, 1.83, 30.07], [-0.0, 4.47, 6.8], [-7.57, 2.79, 7.81], [-9.08, 0.96, 8.49], [-7.57, 3.62, 9.98], [-9.08, 0.01, 10.79], [-7.57, 1.75, 11.63], [0.0, 4.49, 13.05], [-7.57, 2.71, 13.88], [0.0, 0.92, 14.71], [-7.57, 3.63, 16.15], [0.0, 0.0, 16.98], [-7.57, 1.78, 17.81], [0.0, 4.49, 19.25], [-7.57, 2.71, 20.08], [0.0, 0.92, 20.9], [-7.57, 3.63, 22.34], [0.0, 0.0, 23.17], [-7.57, 1.78, 24.0], [-0.0, 4.47, 25.43], [-7.56, 2.71, 26.27], [-9.08, 0.91, 27.09], [-7.57, 3.71, 28.49], [-0.0, 0.02, 29.32], [-7.58, 1.84, 30.05], [-2.95, 0.82, 43.57], [-0.68, 4.88, 43.57], [-7.49, 0.82, 43.57], [-0.68, 2.17, 43.57], [-0.11, 0.82, 41.27], [-2.38, 2.17, 41.27], [-4.65, 0.82, 41.27], [-2.38, 4.88, 41.27], [-6.35, 0.82, 38.96], [-4.08, 4.88, 38.96], [-1.81, 0.82, 38.96], [-4.08, 2.17, 38.96], [-3.48, 0.82, 36.7], [-1.2, 4.88, 36.67], [-8.02, 0.82, 36.7], [-1.2, 2.17, 36.7], [-0.61, 0.82, 34.4], [-2.88, 2.18, 34.48], [-5.15, 0.8, 34.44], [-2.88, 4.88, 34.41], [-6.8, 0.79, 32.21], [-4.57, 4.9, 32.06], [-2.32, 0.79, 32.21], [-0.0, 4.88, 32.14], [-7.49, 3.53, 43.57], [-5.22, 2.17, 43.57], [-2.95, 3.53, 43.57], [-5.22, 4.88, 43.57], [-4.65, 3.53, 41.27], [-6.92, 4.88, 41.27], [-0.11, 3.53, 41.27], [-6.92, 2.17, 41.27], [-1.81, 3.53, 38.96], [-8.62, 2.17, 38.96], [-6.35, 3.53, 38.96], [-8.62, 4.88, 38.96], [-8.02, 3.53, 36.7], [-5.75, 2.18, 36.69], [-3.48, 3.53, 36.71], [-5.74, 4.88, 36.7], [-5.16, 3.57, 34.43], [-7.43, 4.88, 34.44], [-0.62, 3.53, 34.39], [-7.42, 2.18, 34.41], [-2.3, 3.59, 32.04], [-0.02, 2.18, 32.16], [-6.83, 3.57, 32.05], [-4.53, 2.21, 32.32]], "largest_force_eV_per_A": 0.049}, "notes_on_the_results": {"warnings": ["The Fermi level has reached r²SCAN's own conduction band, whose carriers hold it back, so the barriers are less sure. The edges are read just behind the relaxed atoms."]}, "run_times": ["structure search with the learned potential PET-MAD and D3 (120 atoms): 169 s on 16 vCPUs (AMD EPYC).", "r²SCAN+rVV10 potentials and edges of a bulk crystal in our DFT code (6 atoms): 11 s on 16 vCPUs (Intel Xeon).", "HSE06 band edges of a bulk crystal in our DFT code (6 atoms): 9 s on 16 vCPUs (AMD EPYC).", "r²SCAN+rVV10 relaxation of a slab in our DFT code, 3 runs (48 to 120 atoms): 161 to 1,871 s each on 16 vCPUs (AMD EPYC, Intel Xeon).", "r²SCAN+rVV10 single point of a slab in our DFT code (120 atoms): 575 s on 60 vCPUs (Intel Xeon).", "r²SCAN+rVV10 single point of a slab in our DFT code, 2 runs (48 to 72 atoms): 97 to 300 s each on 16 vCPUs (AMD EPYC, Intel Xeon)."]}